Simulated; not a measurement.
{"formula": "BaGa4O7", "space_group": "P6_3/m", "property": "dielectric response", "method": {"name": "r²SCAN perturbation theory, at 0 K", "program": "dft", "known_error": "In our tests against measurements, in r²SCAN, electronic permittivities of main-group and closed-shell compounds were typically 4% too high (65 crystals), and static ones under 20 were 4% off (85, mostly measured at room temperature)."}, "notes": ["The indices and the reflectance, at normal incidence, hold well below the gap and above the vibrations, and the polarisability is by Clausius and Mossotti's relation. A single permittivity is a mean over directions, and the single index and the reflectance follow from the mean electronic permittivity. The principal indices are listed lowest first, and the birefringence is their spread.", "Tensors have x along a and y in the plane of a and b, and a Born tensor is that of the atom at its site's listed position, with a row for each direction of the field. An element's sites are numbered in the structure's order.", "The listed frequencies are harmonic, at Γ and transverse, with each degenerate set given once. Stability away from Γ wasn't calculated.", "The remaining notes are on the crystal's structure and ground state.", "The gap in r²SCAN is typically 20 to 30% too narrow, by our tests."], "caution": "The crystal's structure or ground state is in some doubt; see the notes after the results.", "structure": {"cell": {"a": 5.08, "c": 13.707}, "sites": [["Ba", "2c", "1/3", "2/3", 0.25], ["Ga", "4e", 0, 0, 0.115], ["Ga", "4f", "1/3", "2/3", 0.5067], ["O", "2a", 0, 0, 0.25], ["O", "12i", 0.0076, 0.3557, 0.081]], "relaxed_in": "r²SCAN", "starting_structure": "a guess, made by putting other elements into another crystal's structure, and relaxing or resizing it with learned potentials"}, "values": {"static_permittivity": 10.8, "electronic_permittivity": 3.53, "ionic_permittivity": 7.23, "refractive_index": 1.88, "principal_refractive_indices": [1.876, 1.881, 1.881], "birefringence": 0.004, "reflectance_below_the_gap": 0.093, "electronic_polarisability_Å3_per_formula_unit": 16.7, "static_permittivity_tensor": [[10.2, 0, 0], [0, 10.2, 0], [0, 0, 11.8]], "electronic_permittivity_tensor": [[3.54, 0, 0], [0, 3.54, 0], [0, 0, 3.52]], "born_charges_e": [{"site": "Ba", "mean": 2.69, "tensor": [[2.35, 0, 0], [0, 2.35, 0], [0, 0, 3.37]]}, {"site": "Ga1", "mean": 2.83, "tensor": [[2.73, 0.03, 0], [-0.03, 2.73, 0], [0, 0, 3.03]]}, {"site": "Ga2", "mean": 3.17, "tensor": [[3.42, -0.03, 0], [0.03, 3.42, 0], [0, 0, 2.66]]}, {"site": "O1", "mean": -2.15, "tensor": [[-1.61, 0, 0], [0, -1.61, 0], [0, 0, -3.25]]}, {"site": "O2", "mean": -2.09, "tensor": [[-2.07, 0.07, -0.34], [0.07, -2.27, 0.28], [-0.35, 0.27, -1.92]]}], "infrared_active_frequencies_cm-1": [99, 135, 175, 190, 266, 343, 389, 450, 546, 598, 611, 794], "permittivity_that_each_adds": [0.72, 0.82, 0.75, 0.84, 0.42, 1.06, 0.8, 1.16, 0.01, 0.27, 0.35, 0.03], "other_optical_frequencies_cm-1": [66, 76, 136, 148, 165, 173, 174, 176, 193, 202, 260, 262, 262, 286, 300, 332, 343, 349, 421, 422, 451, 452, 454, 477, 490, 498, 553, 611, 683, 683, 692, 711, 715, 819], "highest_polar_longitudinal_frequency_cm-1": 818}, "ground_state": {"method": "r²SCAN", "program": "dft", "energy_above_hull_meV_per_atom": 0, "magnetic_order": "none"}, "notes_on_the_results": {"notes": ["Of the 7.23 that the ions add to the mean permittivity, 1.16 comes from the vibration at 450 cm⁻¹ (kinetic energy 90% O and 10% Ga), 1.06 from that at 343 cm⁻¹ (83% O and 17% Ga) and 0.84 from that at 190 cm⁻¹ (71% Ga and 26% O). The lowest vibration that adds 0.1 or more is at 99 cm⁻¹ (73% Ba and 20% Ga), and adds 0.72. The polar vibrations' mean frequency, weighted by what each adds and taken over inverse squares, is 193 cm⁻¹.", "The lowest optical vibration's kinetic energy is 74% Ga and 26% O, and the highest one's 93% O.", "The structure's symmetry forbids piezoelectricity.", "The remaining notes are on the crystal's structure and ground state.", "Learned potentials relaxed some other structures of this formula and put them higher, and DFT didn't calculate them, so one may still be lower."]}, "run_times": {"this_property": ["r²SCAN DFPT Γ-point phonons, permittivity and Born charges with their ground state (24 atoms, 50 k-points, 50-point k-mesh for the density and further k-points of its own for the field's response): 57 s on 16 vCPUs (AMD EPYC)."]}}